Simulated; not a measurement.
{"formula": "Ag7Ge", "space_group": "Fm-3m", "property": "electric field gradients and quadrupole couplings", "method": {"name": "r²SCAN", "program": "dft", "known_error": "In our tests on 74 crystals, 83 quadrupole couplings of various elements lay typically 10% from the measured ones, and within 25% four times in five, though small ones can be far off."}, "notes": ["The gradients are for atoms at rest. Vzz is the tensor's principal value of largest size. A site's number counts its element's sites in the structure's order."], "structure": {"cell": {"a": 8.213}, "sites": [["Ag", "4a", 0, 0, 0], ["Ag", "24d", 0, 0.25, 0.25], ["Ge", "4b", 0.5, 0.5, 0.5]], "relaxed_in": "r²SCAN", "starting_structure": "a guess, made by putting other elements into a known structure and scaling its cell"}, "values": {"sites": {"Ag1": {"Vzz_1e21_V_per_m2": 0.0}, "Ag2": {"Vzz_1e21_V_per_m2": -2.4, "asymmetry": 0.22, "Vzz_axis": "along ⟨100⟩"}, "Ge": {"Vzz_1e21_V_per_m2": 0.0}}}, "ground_state": {"method": "r²SCAN", "program": "dft", "energy_above_hull_meV_per_atom": 69, "magnetic_order": "none"}, "notes_on_the_results": {"notes": ["At Ag2, a coarser mesh of k-points changes the gradient by 12%.", "By Löwdin's projections, Ag2's d orbitals hold 9.86 electrons, and dxy + dx²−y² − (dxz + dyz)/2 − dz² is −0.02, with z along the axis of Vzz. These counts move charge from anions to cations, so they compare only between sites with like neighbours, and to about 0.03 electron. A positive imbalance makes Vzz more positive, but uneven p orbitals, which aren't counted, often outweigh it."]}, "run_times": {"this_property": ["r²SCAN single point with electric field gradients, 2 runs (8 atoms): 10 s (11×11×11 k-mesh) and 16 s (14×14×14 k-mesh) on 4 vCPUs (AMD EPYC).", "r²SCAN single point (8 atoms, 9×9×9 k-mesh): 11 s on 4 vCPUs (AMD EPYC).", "Together these used 2.5 vCPU-minutes."]}}